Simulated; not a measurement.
{"formula": "Ga4AlSb5", "space_group": "R3m", "property": "second-order optical susceptibility", "method": {"name": "r²SCAN perturbation theory to third order, for the electrons at low frequency with the ions held, on the structure from r²SCAN+rVV10", "program": "The DFT code, with our own scripts for the figures over directions", "known_error": "The error of these figures isn't known, since our tests against measurement counted no such run."}, "notes": ["The response has local fields but no excitons, and keeps r²SCAN's own gap, which is about 0.6 eV on its k-mesh, though a mesh can miss the band edges.", "If spin–orbit coupling, which this response leaves out, makes the real gap narrower than r²SCAN's is without it, the electrons' response is probably larger, and if it closes or inverts the gap these values don't hold.", "The remaining notes are on the crystal's structure and ground state.", "Without spin–orbit coupling, a narrow gap in r²SCAN+rVV10 of a compound of Sb, Te, Hg or Tl can be too wide as well as too narrow.", "With spin–orbit coupling a gap in r²SCAN+rVV10 is usually too narrow, so it needn't be nearer the real one than the gap without."], "caution": "Some of these results are doubtful; see the notes after them.", "values": {"powder_d_pm_per_V": null, "largest_d_with_pump_and_harmonic_polarised_alike_pm_per_V": null}, "structure": {"cell": {"a": 4.325, "c": 52.961}, "sites": [["Ga", "3a", 0, 0, 0], ["Ga", "3a", 0, 0, 0.2004], ["Ga", "3a", 0, 0, 0.3998], ["Ga", "3a", 0, 0, 0.6002], ["Al", "3a", 0, 0, 0.8], ["Sb", "3a", 0, 0, 0.0499], ["Sb", "3a", 0, 0, 0.2503], ["Sb", "3a", 0, 0, 0.4498], ["Sb", "3a", 0, 0, 0.6501], ["Sb", "3a", 0, 0, 0.8504]], "relaxed_in": "r²SCAN+rVV10", "starting_structure": "a guess, made by putting other elements into another crystal's structure, and relaxing or resizing it with learned potentials"}, "ground_state": {"method": "r²SCAN+rVV10", "program": "dft", "energy_above_hull_meV_per_atom": 1, "magnetic_order": "none"}, "notes_on_the_results": {"notes": ["This run failed a check, so its figures are only in these notes, as calculated, and aren't given as values. In r²SCAN+rVV10 the least direct gap is only 0.61 eV, under our limit of 0.7 eV, below which a response of third order depends strongly on the gap, and may not be converged.", "d = χ⁽²⁾/2 in pm/V, with x along a and z along c: d₃₃ = +264, d₂₂ = −227, d₃₁ = −154, and symmetry gives the rest.", "Kurtz and Perry's root mean square over orientations, as for a powder, is 223 pm/V. With the pump and its harmonic polarised alike, d reaches 317 pm/V, at θ = 70° from z and φ = −30° from x.", "The electrons' refractive index at low frequency is 3.755 for light polarised across c and 3.720 along it. Miller's ratio, the powder's d over the cube of the mean susceptibility of 13.0, is 0.101 pm/V. The run bounds its own numerical error at 0.31 pm/V in an entry of d."]}, "run_times": {"this_property": ["r²SCAN DFPT Raman tensors and χ⁽²⁾ with their ground state (10 atoms, 49 k-points, 784-point k-mesh for the density and further k-points of its own for the field's response): 57 min on 16 vCPUs (AMD EPYC)."]}}